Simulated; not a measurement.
{"reaction": "GeCl(NH2)3 + NH3 → Ge(NH2)4 + HCl", "what": "Protolysis in the gas: the NH2 of NH3 takes the place of Cl on Ge, and that leaves with its H.", "about": "One reaction of two uncharged molecules in the gas. The first is a precursor for atomic layer or chemical vapour deposition, a fragment of one or the product of its earlier exchanges, and the other a co-reactant, etchant, by-product or radical that it may meet. Such reactions run where doses overlap, and are only analogues of those on a surface. The reaction was listed by rule, so the same pair may react faster in another way, and its molecules may never have been made. Each is taken as a monomer, though some, such as BH3 and many of Al's, dimerise. Formulas show which atoms are joined, and no multiple bonds.", "method": {"program": "PySCF 2.15.1, in Gaussian basis sets with density fitting. Elements beyond Kr have scalar-relativistic core potentials, and lighter ones no relativity.", "search": "The learned potential OrbMol-v2 searched each molecule's shapes, conformers and spins. It sought the path from random guesses with the bonds half made, and by drawing the free molecules together, and followed each saddle down on both sides. Isomers of one complex are taken to interconvert freely.", "structures": "The lowest few forms of each molecule and the lowest path's saddles were relaxed in ωB97X-D3(BJ), in def2-TZVP with def2-SVP on C and H. So were that path's intermediates, and the reactants' complex and the deepest one where the potential binds them by over 34 kJ/mol, in one whole spin. That functional also gave the harmonic vibrations (by finite differences), the dipoles, the Mayer bond orders and the Hirshfeld charges, whose free atoms are spherical, spin-restricted Hartree–Fock ones.", "energies": "Single points on those structures in def2-TZVPD, with no counterpoise correction. ωB97M-V is the main method, and each molecule has the spin that is lowest in it. Open shells are unrestricted, and so is a singlet saddle, pair's complex or molecule with a partly filled d shell, where ωB97X-D3(BJ) finds that lower. Those states were tested for stability only in that functional, from which the others start. The d⁰ molecules of Cr, Ru and Os were tested too, unless a doubt says otherwise, but are taken as open shells only where all four functionals prefer that by 8 kJ/mol or more, since exact exchange favours it. Other singlet molecules are restricted and untested. r²SCAN has no exact exchange, and usually puts barriers too low. Spin–orbit coupling is left out, but for the levels of free O, OH and halogen atoms, which are from separate first-order PBE0 runs in our DFT code.", "CCSD(T)": "On restricted Hartree–Fock orbitals with a frozen core, in def2-TZVPP, plus MP2's change on going to def2-QZVPP. It isn't extrapolated to a complete basis. Transition metals' outer s and p shells, and the d shells of Ga to Br and In to I, are correlated in these valence bases with no counterpoise correction, which overbinds their saddles and complexes (by up to 26 kJ/mol, or 39%, in a few tests in MP2).", "thermal_terms": "Ideal gases at 1 bar, of rigid rotors with unscaled harmonic vibrations, each in one conformer. The entropy of modes under about 100 cm⁻¹ is damped by Grimme's formula. All the methods share these terms.", "rates": "Transition-state theory from the free reactants over each saddle, with Eckart's tunnelling. That is in series with their meeting, as hard spheres 5 Å across, and with the products' parting, by detailed balance with such a meeting (or for a single product, with its falling apart at kT/h). They're forward rates, in the limit of high pressure, with any complex in a steady state. An error of 10 kJ/mol changes one eightfold at 300 °C. The shared entropies' error can be tenfold too, and isn't in the spread."}, "known_errors": ["Against measurements on small molecules, ωB97M-V missed three of our five marks. Its reaction enthalpies are off by 7 kJ/mol on average (8%) in 27 cases with no transition metal, which passed, and by 20 (24%) in 14 with one, which missed. Its 16 rates of abstraction are off threefold on average, which passed. Its 12 other rates are off twentyfold, and their changes between like cases by 106%, which missed. The worst are its only two of transition metals: Ti(NMe2)4 with NH3 is ten million times too slow, for no known reason, and Fe(CO)4 with H2, which changes spin, 20,000 times too fast. Its 20 activation energies are off by 7 kJ/mol (42%), which missed. In that order CCSD(T), which lacks that Ti case, is off by 6%, 16%, elevenfold, eightfold and 21%. Four more cases have no calculated rate. Nearly all the rates are of silanes and germanes, and none is of Mo, W, Ru, Rh or Ir, nor of an exchange between centres, a silylation, an addition to an oxo or a transfer of O.", "In 47 random cases with a rate, most of them small, a separate search from other random starts gave one over ten times higher in 1 (2%), by 300,000 times, and over ten times lower in 2.", "DFT refines only the potential's lowest saddle for a stage, unless that fails. "], "molecules": {"GeCl(NH2)3": {"spin": "singlet", "reacting_bonds": ["Ge–Cl 2.18 Å, order 1.01"], "charges_e": ["Ge +0.52"], "dipole_D": 0.41, "symmetry_number": 3}, "NH3": {"spin": "singlet", "reacting_bonds": ["H–N 1.01 Å, order 1.00"], "dipole_D": 1.7, "symmetry_number": 3}, "Ge(NH2)4": {"spin": "singlet", "reacting_bonds": ["Ge–N 1.83 Å, order 1.11"], "charges_e": ["Ge +0.53"], "dipole_D": 0.0, "symmetry_number": 4}, "HCl": {"spin": "singlet", "reacting_bonds": ["H–Cl 1.28 Å, order 0.99"], "dipole_D": 1.26, "symmetry_number": 1}}, "reaction_enthalpy_at_298_K_kJ_mol": {"ωB97M-V": 62.5, "PW6B95-D3(BJ)": 66.9, "PBE0-D3(BJ)": 66.8, "r²SCAN-D4": 65.8, "CCSD(T)": 56.8, "range": "10.1 kJ/mol, 16% of their mean size", "signs": "agree"}, "of_which_zero_point_kJ_mol": -6.4, "reaction_entropy_at_298_K_J_mol_K": -24.5, "ωB97M-V_reaction_free_energy_at_1_bar_kJ_mol": {"100 °C": 71.1, "200 °C": 72.7, "300 °C": 73.9, "400 °C": 74.9}, "paths": [{"whole_spin": "singlet", "tries": 224, "path": "The lowest found. A lower one may exist.", "stages": [{"saddle_between": "the reactants' complex and an intermediate that of the reacting bonds has only the old H–N and the new Ge–N, by descents on the potential, whose saddle is like this one", "imaginary_mode_cm-1": "72i", "enthalpy_over_the_free_reactants_at_298_K_kJ_mol": {"ωB97M-V": 18.6, "PW6B95-D3(BJ)": 21.7, "PBE0-D3(BJ)": 16.8, "r²SCAN-D4": 16.0, "CCSD(T)": 21.7, "range": "5.7 kJ/mol, 30% of their mean size", "signs": "agree"}, "of_which_zero_point_kJ_mol": 14.6, "entropy_at_298_K_J_mol_K": -169.6, "parting": ["Ge–Cl 2.81 Å, order 0.41", "H–N 1.04 Å, order 0.88"], "forming": ["Ge–N 2.00 Å, order 0.68", "H–Cl 2.10 Å, order 0.18"], "charge_on_the_first_reactants_atoms_e": -0.32, "structure_Å": "N 0.00 0.00 0.00; H 0.35 -0.82 -0.47; H 0.39 0.11 0.92; Ge -0.49 1.47 -0.97; N -1.14 0.71 -2.47; H -1.70 -0.12 -2.30; H -1.61 1.37 -3.08; N -1.05 2.58 0.35; H -1.51 3.41 -0.01; H -1.59 2.13 1.07; Cl -1.00 3.78 -2.49; N 1.26 2.25 -1.54; H 0.93 3.07 -2.08; H 1.82 2.53 -0.74; H 1.78 1.61 -2.13"}, {"no_barrier": "On the potential the free products can fall together into an intermediate with no barrier. ωB97X-D3(BJ) single points at 19 places on that approach, from +0 to -65 kJ/mol over those molecules in their lowest spins, show none over 4 kJ/mol, though one between two of them wouldn't show, and that functional and basis tend to bind more than ωB97M-V does."}], "lowest_complexes_found": [{"what": "an intermediate that of the reacting bonds has only the old H–N and the new Ge–N", "enthalpy_over_the_free_reactants_at_298_K_kJ_mol": {"ωB97M-V": 16.2, "PW6B95-D3(BJ)": 19.7, "PBE0-D3(BJ)": 11.3, "r²SCAN-D4": 10.8, "range": "8.9 kJ/mol, 61% of their mean size", "signs": "agree"}, "entropy_at_298_K_J_mol_K": -157.5, "parting": ["Ge–Cl 3.22 Å, order 0.19", "H–N 1.08 Å, order 0.79"], "forming": ["Ge–N 1.96 Å, order 0.73", "H–Cl 1.90 Å, order 0.32"], "charge_on_the_first_reactants_atoms_e": -0.29}]}], "rates": {"°C": [100, 200, 300, 400], "log10_rate_constant_cm3_per_molecule_and_s": {"ωB97M-V": [-19.4, -17.5, -16.6, -16.2], "PW6B95-D3(BJ)": [-20.0, -18.0, -17.0, -16.4], "PBE0-D3(BJ)": [-19.9, -17.9, -16.7, -16.1], "r²SCAN-D4": [-19.8, -17.8, -16.6, -16.0], "CCSD(T)": [-18.7, -17.5, -16.8, -16.4], "range": [1.3, 0.5, 0.4, 0.4]}, "ωB97M-V_log10_chance_per_collision": [-10.1, -8.3, -7.5, -7.0], "ωB97M-V_limited_at_300_°C_by": "a saddle", "ωB97M-V_tunnelling_factor_at_the_highest_saddle": [1.0, 1.0, 1.0, 1.0]}, "run_times": ["search over shapes, conformers and spins, with the learned potential OrbMol-v2, 4 runs (2 to 13 atoms): 10 to 48 s each on 4 vCPUs (AMD EPYC, Intel Xeon).", "ωB97X-D3(BJ) relaxations and vibrations, and single points in four functionals, in PySCF, 2 runs (11 to 13 atoms): 359 to 899 s each on 8 vCPUs (Intel Xeon).", "ωB97X-D3(BJ) relaxations and vibrations, and single points in four functionals, in PySCF, 2 runs (2 to 4 atoms): 8 to 16 s each on 4 vCPUs (AMD EPYC).", "search for a reaction's path, with the learned potential OrbMol-v2, 2 runs (15 atoms): 378 to 435 s each on 16 vCPUs (AMD EPYC).", "ωB97X-D3(BJ) saddle search and vibrations, and single points in four functionals, in PySCF (15 atoms): 488 s on 8 vCPUs (AMD EPYC).", "ωB97X-D3(BJ) single points along a path, in PySCF (15 atoms): 245 s on 8 vCPUs (AMD EPYC).", "ωB97X-D3(BJ) relaxation of a complex, its vibrations, and single points in four functionals, in PySCF (15 atoms): 830 s on 8 vCPUs (AMD EPYC).", "CCSD(T) in a triple-zeta basis, and MP2 in that and a quadruple-zeta one, in PySCF, 3 runs (11 to 15 atoms): 547 to 1,740 s each on 16 vCPUs (AMD EPYC, Intel Xeon).", "CCSD(T) in a triple-zeta basis, and MP2 in that and a quadruple-zeta one, in PySCF, 2 runs (2 to 4 atoms): 4 to 8 s each on 4 vCPUs (AMD EPYC)."]}